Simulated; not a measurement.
{"series": "added HBr, on bare α-quartz SiO₂(0001), closed by siloxane bridges", "what_changes": "the coverage", "about": "These values are gathered from the members' own records, and the series may have further members that aren't given here. A pair of members is compared in the methods that have both. The methods disagree on it if two put it in opposite orders, each by more than any stated margin, and it's otherwise too close to tell if one is within that margin. Signs are counted likewise. A percentage is null where the mean size is within the margin. Agreement between methods doesn't show that they're right.", "quantities": [{"quantity": "the mean energy of HBr(g) → HBr(surface, split or whole), in eV", "methods_and_checks": ["r²SCAN+rVV10, on the lowest structures that a search on learned potentials and DFT's relaxations found. A mean or a change counts from the starting surface. RPBE, rev-vdW-DF2 and HSE06 are single points on the r²SCAN+rVV10 structures and lattice, and of those only rev-vdW-DF2 has dispersion. The cell keeps the untreated lattice, so a modified layer can be strained. Energies have no zero-point, thermal or spin–orbit terms, and none is a barrier. These values haven't been checked against measurements."], "members": [{"member": "0.7 per nm², or 1/7 for each (1×1) cell of the unreconstructed face", "note": "Back bonds broken in the cell: 1. Added atoms that lie beneath a neighbour, other than H on N, O or a halogen: 0. Atoms other than H, N, O, S and halogens that lie over 1.2 Å from the starting places that they best match: 1 Si (up to 1.4 Å). Still whole: 0 of the 1 HBr.", "r²SCAN+rVV10": -0.77, "RPBE": -0.61, "rev-vdW-DF2": -0.77, "HSE06": -0.64}, {"member": "1.4 per nm², or 2/7 for each (1×1) cell of the unreconstructed face", "note": "Back bonds broken in the cell: 2. Added atoms that lie beneath a neighbour, other than H on N, O or a halogen: 0. Atoms other than H, N, O, S and halogens that lie over 1.2 Å from the starting places that they best match: 2 Si (up to 1.4 Å). Still whole: 0 of the 2 HBr.", "r²SCAN+rVV10": -0.76, "RPBE": -0.59, "rev-vdW-DF2": -0.76, "HSE06": -0.62}, {"member": "2.8 per nm², or 4/7 for each (1×1) cell of the unreconstructed face", "note": "Back bonds broken in the cell: 4. Added atoms that lie beneath a neighbour, other than H on N, O or a halogen: 0. Atoms other than H, N, O, S and halogens that lie over 1.2 Å from the starting places that they best match: 4 Si (up to 1.4 Å). Still whole: 0 of the 4 HBr.", "r²SCAN+rVV10": -0.69, "RPBE": -0.48, "rev-vdW-DF2": -0.69, "HSE06": -0.53}, {"member": "3.5 per nm², or 5/7 for each (1×1) cell of the unreconstructed face", "note": "Back bonds broken in the cell: 20. Added atoms that lie beneath a neighbour, other than H on N, O or a halogen: 0. Atoms other than H, N, O, S and halogens that lie over 1.2 Å from the starting places that they best match: 14 Si (up to 3.0 Å). With so many moved, another matching of the atoms could give far fewer broken and new bonds. Still whole: 0 of the 5 HBr. New bonds among the surface's own atoms: 15 Si–O.", "r²SCAN+rVV10": -0.7, "RPBE": -0.43, "rev-vdW-DF2": -0.72, "HSE06": -0.45}, {"member": "4.9 per nm², or 1 for each (1×1) cell of the unreconstructed face", "note": "Back bonds broken in the cell: 14. Added atoms that lie beneath a neighbour, other than H on N, O or a halogen: 0. Atoms other than H, N, O, S and halogens that lie over 1.2 Å from the starting places that they best match: 14 Si (up to 2.6 Å). With so many moved, another matching of the atoms could give far fewer broken and new bonds. Still whole: 0 of the 7 HBr. New bonds among the surface's own atoms: 7 Si–O.", "r²SCAN+rVV10": -0.74, "RPBE": -0.33, "rev-vdW-DF2": -0.71, "HSE06": -0.45}, {"member": "7.0 per nm², or 10/7 for each (1×1) cell of the unreconstructed face", "note": "Back bonds broken in the cell: 14. Added atoms that lie beneath a neighbour, other than H on N, O or a halogen: 0. Atoms other than H, N, O, S and halogens that lie over 1.2 Å from the starting places that they best match: 14 Si (up to 2.6 Å). With so many moved, another matching of the atoms could give far fewer broken and new bonds. Still whole: 3 of the 10 HBr. New bonds among the surface's own atoms: 7 Si–O.", "r²SCAN+rVV10": -0.58, "RPBE": -0.22, "rev-vdW-DF2": -0.55, "HSE06": -0.33}], "agreement": {"margin": 0.03, "all methods": {"on_each_member's_sign": {"agree": 6, "disagree": 0}, "on_each_pair's_order": {"agree": 9, "disagree": 2, "too_close_to_tell": 4}}, "RPBE against r²SCAN+rVV10": {"on_each_member's_sign": {"agree": 6, "disagree": 0}, "on_each_pair's_order": {"agree": 9, "disagree": 2, "too_close_to_tell": 4}, "mean_difference": 0.263, "mean_absolute_difference_as_percent_of_the_mean_size": 37.3, "mean_absolute_difference_in_changes_between_members_as_percent_of_their_mean_size": 156.7}, "rev-vdW-DF2 against r²SCAN+rVV10": {"on_each_member's_sign": {"agree": 6, "disagree": 0}, "on_each_pair's_order": {"agree": 9, "disagree": 0, "too_close_to_tell": 6}, "mean_difference": 0.00667, "mean_absolute_difference_as_percent_of_the_mean_size": 1.9, "mean_absolute_difference_in_changes_between_members_as_percent_of_their_mean_size": 28.3}, "HSE06 against r²SCAN+rVV10": {"on_each_member's_sign": {"agree": 6, "disagree": 0}, "on_each_pair's_order": {"agree": 9, "disagree": 1, "too_close_to_tell": 5}, "mean_difference": 0.203, "mean_absolute_difference_as_percent_of_the_mean_size": 28.8, "mean_absolute_difference_in_changes_between_members_as_percent_of_their_mean_size": 101.7}}}, {"quantity": "the rise of the vacuum level over the slab's inside, in eV", "methods_and_checks": ["r²SCAN+rVV10, on the lowest structures that a search on learned potentials and DFT's relaxations found. A mean or a change counts from the starting surface. RPBE, rev-vdW-DF2 and HSE06 are single points on the r²SCAN+rVV10 structures and lattice, and of those only rev-vdW-DF2 has dispersion. The cell keeps the untreated lattice, so a modified layer can be strained. Energies have no zero-point, thermal or spin–orbit terms, and none is a barrier. These values haven't been checked against measurements. A rebuilt layer's shift of levels depends on the structure that its search ended in, which all the methods share. In 76 such layers a second search moved it by a mean 22% (0.24 eV) in r²SCAN+rVV10, and by up to 2 eV, with a change of sign. It moved 78 plain overlayers' shifts by a mean 4%, and seven of those by 0.05 to 0.5 eV."], "members": [{"member": "0.7 per nm², or 1/7 for each (1×1) cell of the unreconstructed face", "r²SCAN+rVV10": -0.16, "RPBE": -0.15, "rev-vdW-DF2": -0.17, "HSE06": -0.17}, {"member": "1.4 per nm², or 2/7 for each (1×1) cell of the unreconstructed face", "r²SCAN+rVV10": -0.27, "RPBE": -0.26, "rev-vdW-DF2": -0.3, "HSE06": -0.29}, {"member": "2.8 per nm², or 4/7 for each (1×1) cell of the unreconstructed face", "r²SCAN+rVV10": -0.31, "RPBE": -0.29, "rev-vdW-DF2": -0.35, "HSE06": -0.33}, {"member": "3.5 per nm², or 5/7 for each (1×1) cell of the unreconstructed face", "r²SCAN+rVV10": -0.59, "RPBE": -0.54, "rev-vdW-DF2": -0.62, "HSE06": -0.62}, {"member": "4.9 per nm², or 1 for each (1×1) cell of the unreconstructed face", "r²SCAN+rVV10": -0.72, "RPBE": -0.66, "rev-vdW-DF2": -0.75, "HSE06": -0.77}, {"member": "7.0 per nm², or 10/7 for each (1×1) cell of the unreconstructed face", "r²SCAN+rVV10": -0.55, "RPBE": -0.49, "rev-vdW-DF2": -0.58, "HSE06": -0.6}], "agreement": {"margin": 0.03, "all methods": {"on_each_member's_sign": {"agree": 6, "disagree": 0}, "on_each_pair's_order": {"agree": 13, "disagree": 0, "too_close_to_tell": 2}}, "RPBE against r²SCAN+rVV10": {"on_each_member's_sign": {"agree": 6, "disagree": 0}, "on_each_pair's_order": {"agree": 14, "disagree": 0, "too_close_to_tell": 1}, "mean_difference": 0.035, "mean_absolute_difference_as_percent_of_the_mean_size": 8.1, "mean_absolute_difference_in_changes_between_members_as_percent_of_their_mean_size": 10.7}, "rev-vdW-DF2 against r²SCAN+rVV10": {"on_each_member's_sign": {"agree": 6, "disagree": 0}, "on_each_pair's_order": {"agree": 15, "disagree": 0}, "mean_difference": -0.0283, "mean_absolute_difference_as_percent_of_the_mean_size": 6.5, "mean_absolute_difference_in_changes_between_members_as_percent_of_their_mean_size": 3.8}, "HSE06 against r²SCAN+rVV10": {"on_each_member's_sign": {"agree": 6, "disagree": 0}, "on_each_pair's_order": {"agree": 14, "disagree": 0, "too_close_to_tell": 1}, "mean_difference": -0.03, "mean_absolute_difference_as_percent_of_the_mean_size": 6.9, "mean_absolute_difference_in_changes_between_members_as_percent_of_their_mean_size": 7.5}}}, {"quantity": "the energy to take off H₂O(g), in eV", "methods_and_checks": ["r²SCAN+rVV10. Each value is one local removal from the lowest structure that a search found, with ligands from within 5 Å. What stays behind was only relaxed, so a value is an upper bound, and can jump by several eV between members with the atom that was within reach and how well its hole heals. All the methods share those structures, so their agreement doesn't make such a jump a trend in etching. None has been checked against a measurement. RPBE, rev-vdW-DF2 and HSE06 are single points on the r²SCAN+rVV10 structures and lattice, and of those only rev-vdW-DF2 has dispersion. The cell keeps the untreated lattice, so a modified layer can be strained. Energies have no zero-point, thermal or spin–orbit terms, and none is a barrier."], "members": [{"member": "1.4 per nm², or 2/7 for each (1×1) cell of the unreconstructed face", "note": "Bonds cut: 2 Si–O and 2 O–H. It had none of its 2 ligands, and took 2 from other atoms. With the rest in its lowest known form it would be 1.75 eV in r²SCAN+rVV10.", "r²SCAN+rVV10": 5.19, "RPBE": 5.14, "rev-vdW-DF2": 4.98, "HSE06": 5.17}, {"member": "2.8 per nm², or 4/7 for each (1×1) cell of the unreconstructed face", "note": "Bonds cut: 1 Si–O and 1 O–H. It had 1 of its 2 ligands, and took 1 from other atoms.", "r²SCAN+rVV10": 1.68, "RPBE": 0.57, "rev-vdW-DF2": 1.41, "HSE06": 1.22}, {"member": "3.5 per nm², or 5/7 for each (1×1) cell of the unreconstructed face", "note": "Bonds cut: 1 Si–O and 1 O–H. It had 1 of its 2 ligands, and took 1 from other atoms.", "r²SCAN+rVV10": 1.59, "RPBE": 0.76, "rev-vdW-DF2": 1.38, "HSE06": 1.25}, {"member": "4.9 per nm², or 1 for each (1×1) cell of the unreconstructed face", "note": "Bonds cut: 1 O–H and 1 Si–O. It had 1 of its 2 ligands, and took 1 from other atoms.", "r²SCAN+rVV10": 1.05, "RPBE": 0.27, "rev-vdW-DF2": 0.86, "HSE06": 0.71}, {"member": "7.0 per nm², or 10/7 for each (1×1) cell of the unreconstructed face", "note": "Bonds cut: 1 O–H and 1 Si–O. It had 1 of its 2 ligands, and took 1 from other atoms.", "r²SCAN+rVV10": 1.04, "RPBE": 0.29, "rev-vdW-DF2": 0.85, "HSE06": 0.71}], "agreement": {"margin": 0.03, "all methods": {"on_each_member's_sign": {"agree": 5, "disagree": 0}, "on_each_pair's_order": {"agree": 8, "disagree": 1, "too_close_to_tell": 1}}, "RPBE against r²SCAN+rVV10": {"on_each_member's_sign": {"agree": 5, "disagree": 0}, "on_each_pair's_order": {"agree": 8, "disagree": 1, "too_close_to_tell": 1}, "mean_difference": -0.704, "mean_absolute_difference_as_percent_of_the_mean_size": 33.4, "mean_absolute_difference_in_changes_between_members_as_percent_of_their_mean_size": 24.6}, "rev-vdW-DF2 against r²SCAN+rVV10": {"on_each_member's_sign": {"agree": 5, "disagree": 0}, "on_each_pair's_order": {"agree": 8, "disagree": 0, "too_close_to_tell": 2}, "mean_difference": -0.214, "mean_absolute_difference_as_percent_of_the_mean_size": 10.1, "mean_absolute_difference_in_changes_between_members_as_percent_of_their_mean_size": 2.0}, "HSE06 against r²SCAN+rVV10": {"on_each_member's_sign": {"agree": 5, "disagree": 0}, "on_each_pair's_order": {"agree": 8, "disagree": 0, "too_close_to_tell": 2}, "mean_difference": -0.298, "mean_absolute_difference_as_percent_of_the_mean_size": 14.1, "mean_absolute_difference_in_changes_between_members_as_percent_of_their_mean_size": 10.0}}}]}